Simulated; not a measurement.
{"material": "Fm-3m Al(100) on P4/nmm BaHCl(001)", "family": "metals on semiconductors and insulators", "design": {"substrate": "BaHCl", "film": "Al", "fit": 1}, "method": "One abrupt interface between two stoichiometric slabs in vacuum, at 0 K, with the film strained to the substrate. Indices are on the axes of each space group's standard setting. Each crystal was relaxed beforehand in r²SCAN+rVV10 in VASP. The learned potential PET-MAD ranked its faces and endings, and with D3 chose the arrangement, and but for magnetic metals and some other magnets set the film's thinning and inner displacements and each slab's far face, which DFT holds as they are. r²SCAN+rVV10 in our DFT code (PAW, 480 eV, dipole correction) relaxed up to 6 Å on each side of the interface, and the same atoms of each slab alone, for up to three pairs of endings. The values are those of the pair with the highest work of separation less the cost of its two cuts, which is the potential's less what the bare slabs gain in DFT. Band edges are those of the unstrained bulk crystals in HSE06, plus any spin–orbit shift from r²SCAN in VASP, lined up by the atoms' potentials in each slab's middle, and followed to the interface along any field there.", "check_against_measurements": {"summary": "The barriers were compared with published measurements on 249 pairs, whatever face was measured and with a pair's two barriers related by its measured gap, and were 0.45 eV off for electrons and 0.53 for holes (root mean square), with the largest misses on wide gaps. Their differences between two substrates under one metal beat predicting none, though for electrons only narrowly without the gaps of over 5 eV, but those between two metals on one substrate didn't: they were 0.44 eV off against 0.38, though 70% of those measured at 0.2 eV or more had the right sign. The works were compared with those of 62 pairs, mostly from liquid drops on ceramics or glass and then raised by 28% (the median by which the solid metals' calculated surface energies exceed their liquids' measured surface tensions), and were 0.76 J/m² too high on average, most of all on nitrides, SiC and diamond, and their differences were worse than predicting none (1.04 against 0.54 J/m²). The dipole is unchecked. Where two metals' barriers were calculated to differ by 0.65 eV or more, the measured difference was typically a third of that, so a ranking of metals is the calculation's, and may not hold in real contacts. The 25 electron barriers that were calculated at 0.6 eV or less, with 1.5 eV or more for holes, were 0.5 eV too low on average. About a fifth of the library was added after this comparison: most of its magnets, ordered alloys and semimetals, every crystal of over 24 atoms, and those with Pr, Nd or a noble gas. Eleven electron barriers with those metals, seven of them Cr's, were then 0.77 eV off, or 0.43 without Cr on BN, which was 2.2 eV too low. Three more were stopped unfinished.", "properties": {"electron barrier": {"bar": "missed, with an error in a change of substrate of 0.63 eV, against a bar of 0.40 and 1.31 for predicting no change", "least_change_taken_as_resolved": "0.65 eV"}, "hole barrier": {"bar": "missed, with an error in a change of substrate of 0.80 eV, against a bar of 0.40 and 1.71 for predicting no change", "least_change_taken_as_resolved": "0.8 eV"}}, "failed": {"a barrier's change between two metals on one substrate": "an error of 0.44 eV, against a bar of 0.40 and 0.38 for predicting no change", "work of separation": "an error in a change of 1.04 J/m², against a bar of 0.45 and 0.54 for predicting no change"}}, "warnings": ["Nothing tests how far the two crystals would react in time, or whether this interface could be grown. Other faces, endings or oxygen contents can give very different values."], "caution": "Some of these results are doubtful; see the notes after them.", "substrate": {"formula": "BaHCl", "space_group": "P4/nmm", "lattice_lengths_A": [4.369, 4.369, 7.188], "face": "(001)", "cells_in_the_ending": 1, "outer_planes_before_relaxing": "Cl, Ba at 1.0 Å, H₂ at 2.5 Å", "on_the_relaxed_bare_face": "each element's outermost atom lies at a depth of 0.0 Å for Cl, 1.0 Å for Ba and 2.5 Å for H", "hse06_gap_eV": 4.43, "r2scan_rvv10_gap_without_spin_orbit_coupling_eV": 3.65, "spin_orbit_coupling_included": true, "bare_ionisation_energy_eV": 6.41, "bare_electron_affinity_eV": 1.98}, "film": {"formula": "Al", "space_group": "Fm-3m", "lattice_lengths_A": [3.978, 3.978, 3.978], "face": "(100)", "cells_in_the_ending": 1, "outer_planes_before_relaxing": "Al, Al at 2.0 Å", "note": "The lattice lengths are the unstrained crystal's, and the bare levels the strained film's.", "bare_work_function_eV": 4.25}, "fit": "5 cells of Al(100) on 2 of BaHCl(001), with [031] along [110], in 38.2 Å² and 66 atoms; the film is strained by −1.8% and −1.8% in the plane and +2.1% along its normal", "values": {"electron_barrier_eV": 2.04, "hole_barrier_eV": 2.39, "work_of_separation_J_per_m2": 0.29, "shortest_distance_across_A": 2.82, "interface_dipole_eV": 0.23}, "standard_errors": {}, "definitions": {"electron_barrier_eV": "The substrate's conduction edge less the Fermi level.", "hole_barrier_eV": "The Fermi level less the substrate's valence edge.", "work_of_separation_J_per_m2": "The energy to part the interface into two relaxed slabs, with the film still strained.", "shortest_distance_across_A": "The shortest distance between an atom of the substrate and one of the film.", "interface_dipole_eV": "How far joining raises the film's levels against the substrate's, from where a common vacuum level puts them."}, "search": ["the learned potential PET-MAD, with D3's dispersion, relaxed 32 placings, and has a work of separation of 0.34 J/m² for this one", "BaHCl ends, before relaxing and in one cell of its face, in Cl, Ba at 1.0 Å, H₂ at 2.5 Å"], "other_endings": [], "bonding": "shortest distance across 2.82 Å (Al–Cl, the film's atom first); contacts within 1.17 times their covalent radii and 0.7 Å of both atoms' shortest: none", "structure": {"cell_A": [[4.369, 4.369, 0.0], [-4.369, 4.369, 0.0], [0.0, 0.0, 46.08]], "symbols": "Cl Ba H H Ba Cl Cl Ba H H Ba Cl Cl Ba H H Ba Cl Cl Ba H H Ba Cl Cl Ba H H Ba Cl Cl Ba H H Ba Cl Al Al Al Al Al Al Al Al Al Al Al Al Al Al Al Al Al Al Al Al Al Al Al Al Al Al Al Al Al Al", "substrate_atoms": 36, "positions_from_the_learned_potential_A": [[-2.18, 4.37, 6.82], [0.0, 2.18, 7.86], [-0.0, 8.73, 9.35], [2.18, 2.18, 9.35], [-2.19, 4.37, 10.84], [0.0, 2.18, 11.83], [-2.18, 4.37, 14.03], [0.0, 2.18, 15.03], [0.0, 0.0, 16.53], [2.18, 2.18, 16.53], [-2.18, 4.37, 18.02], [0.0, 2.18, 19.02], [-2.18, 4.37, 21.22], [0.0, 2.19, 22.23], [0.01, 0.02, 23.7], [2.16, 2.18, 23.69], [-2.18, 4.37, 25.23], [0.0, 2.18, 26.08], [2.19, 4.37, 6.82], [0.0, 6.55, 7.86], [-0.0, 4.37, 9.35], [2.18, 6.55, 9.35], [2.18, 4.37, 10.84], [0.0, 6.55, 11.83], [2.18, 4.37, 14.03], [0.0, 6.55, 15.03], [0.0, 4.37, 16.53], [-2.18, 2.18, 16.53], [2.18, 4.37, 18.02], [0.0, 6.55, 19.02], [2.18, 4.37, 21.22], [0.0, 6.55, 22.29], [-0.0, 4.34, 23.69], [-2.16, 2.18, 23.7], [2.19, 4.37, 25.25], [0.0, 6.55, 25.87], [-0.84, 3.91, 39.26], [-1.72, 5.66, 37.21], [-0.84, 3.91, 35.16], [-1.71, 5.65, 33.12], [-0.85, 3.91, 31.09], [-1.73, 5.65, 29.05], [1.78, 3.04, 39.26], [0.9, 4.78, 37.21], [1.78, 3.04, 35.16], [0.91, 4.79, 33.12], [1.77, 3.04, 31.08], [0.92, 4.78, 29.05], [2.65, 5.66, 39.26], [-2.59, 3.04, 37.21], [2.65, 5.66, 35.16], [-2.6, 3.04, 33.12], [2.66, 5.66, 31.09], [-2.59, 3.05, 29.05], [-3.47, 4.78, 39.26], [0.03, 2.16, 37.21], [-3.46, 4.78, 35.16], [0.03, 2.16, 33.12], [-3.47, 4.8, 31.09], [0.03, 2.16, 28.96], [0.03, 6.53, 39.26], [3.52, 3.91, 37.21], [0.03, 6.53, 35.16], [3.52, 3.91, 33.12], [0.03, 6.53, 31.08], [3.51, 3.92, 29.05]], "relaxed_positions_A": [[-2.18, 4.37, 6.82], [0.0, 2.18, 7.86], [-0.0, 8.73, 9.35], [2.18, 2.18, 9.35], [-2.19, 4.37, 10.84], [0.0, 2.18, 11.83], [-2.18, 4.37, 14.03], [0.0, 2.18, 15.03], [0.0, 0.0, 16.53], [2.18, 2.18, 16.53], [-2.18, 4.37, 18.02], [0.0, 2.18, 19.02], [-2.18, 4.37, 21.22], [0.0, 2.18, 22.18], [-0.0, 0.04, 23.69], [2.15, 2.18, 23.69], [-2.18, 4.37, 25.17], [0.0, 2.18, 26.17], [2.19, 4.37, 6.82], [0.0, 6.55, 7.86], [-0.0, 4.37, 9.35], [2.18, 6.55, 9.35], [2.18, 4.37, 10.84], [0.0, 6.55, 11.83], [2.18, 4.37, 14.03], [0.0, 6.55, 15.03], [0.0, 4.37, 16.53], [-2.18, 2.18, 16.53], [2.18, 4.37, 18.02], [0.0, 6.55, 19.02], [2.18, 4.37, 21.22], [-0.0, 6.55, 22.25], [0.0, 4.33, 23.69], [-2.15, 2.18, 23.69], [2.18, 4.37, 25.17], [-0.0, 6.55, 25.93], [-0.84, 3.91, 39.23], [-1.72, 5.66, 37.17], [-0.84, 3.91, 35.13], [-1.72, 5.65, 33.13], [-0.84, 3.9, 31.13], [-1.72, 5.65, 29.14], [1.78, 3.04, 39.23], [0.9, 4.79, 37.17], [1.78, 3.04, 35.13], [0.91, 4.79, 33.13], [1.77, 3.04, 31.13], [0.92, 4.79, 29.14], [2.65, 5.66, 39.23], [-2.59, 3.04, 37.17], [2.65, 5.66, 35.13], [-2.59, 3.05, 33.13], [2.66, 5.66, 31.13], [-2.59, 3.05, 29.14], [-3.47, 4.78, 39.23], [0.03, 2.16, 37.17], [-3.46, 4.79, 35.13], [0.03, 2.16, 33.13], [-3.47, 4.79, 31.13], [0.03, 2.17, 29.0], [0.03, 6.53, 39.23], [3.52, 3.91, 37.17], [0.03, 6.53, 35.13], [3.52, 3.91, 33.13], [0.03, 6.53, 31.13], [3.52, 3.91, 29.14]], "largest_force_eV_per_A": 0.018}, "notes_on_the_results": {"known_limit": "Against measurements of liquid metals on crystals with a gap, this method's works of separation did worse than predicting no change. They are those of ideal, clean faces, and can be many times the measured ones, above all on diamond, SiC and nitrides. "}, "run_times": ["structure search with the learned potential PET-MAD and D3 (66 atoms): 121 s on 16 vCPUs (AMD EPYC).", "r²SCAN+rVV10 potentials and edges of a bulk crystal in our DFT code (6 atoms): 5 s on 16 vCPUs (AMD EPYC).", "HSE06 band edges of a bulk crystal in our DFT code (6 atoms): 6 s on 16 vCPUs (AMD EPYC).", "r²SCAN+rVV10 relaxation of a slab in our DFT code, 3 runs (30 to 66 atoms): 28 to 141 s each on 16 vCPUs (AMD EPYC, Intel Xeon).", "r²SCAN+rVV10 single point of a slab in our DFT code, 3 runs (30 to 66 atoms): 12 to 65 s each on 16 vCPUs (AMD EPYC)."]}